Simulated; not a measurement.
{"series": "Paramagnetic pairs with Cd on a site of Ga in wurtzite GaN, at the charge -1", "what_changes": "its partner (a small v is a vacancy)", "about": "These values are gathered from the members' own records, and the series may have further members that aren't given here. A pair of members is compared in the methods that have both. The methods disagree on it if two put it in opposite orders, each by more than any stated margin, and it's otherwise too close to tell if one is within that margin. Signs are counted likewise. A percentage is null where the mean size is within the margin. Agreement between methods doesn't show that they're right.", "quantities": [{"quantity": "the principal hyperfine coupling of ⁶⁹Ga, for the shell and along the axis where it's largest in HSE06, in MHz", "methods_and_checks": ["These are calculated by DFT in VASP, in HSE06, a dielectric-dependent PBE0, r²SCAN and PBEsol, all at HSE06's static structure, with no spin–orbit coupling. Even in the hybrids, a small isotropic part can be off by tens of per cent or more for that reason, as each record's tests on radicals show. Each cell has one k-point. For the same spin density a coupling goes as 1/S. Against measured couplings, HSE06's median error in size was 7% for nuclei other than transition-metal guests' own, which passed our check, and 39% for those, which missed it: d³ and d⁵ ions were too small, and the d⁷ and d⁸ ions of Co, Ni and Cu too large."], "members": [{"member": "Be_Ga, S = 1/2", "HSE06": -102.0, "DD-PBE0": -95.5, "r²SCAN": -97.1, "PBEsol": -70.3}, {"member": "Ca_Ga, S = 1/2", "HSE06": -96.1, "DD-PBE0": -90.3, "r²SCAN": -91.0, "PBEsol": -65.6}, {"member": "Cd_Ga, S = 1/2", "HSE06": -85.3, "DD-PBE0": -78.6, "r²SCAN": -78.7, "PBEsol": -55.9}, {"member": "F_i, S = 1/2", "HSE06": -126.0, "DD-PBE0": -122.0, "r²SCAN": -127.0, "PBEsol": -97.4}, {"member": "Fe_Ga, S = 5/2", "HSE06": 11.7, "DD-PBE0": 12.9, "r²SCAN": 13.9, "PBEsol": 17.3}, {"member": "Mg_Ga, S = 1/2", "HSE06": -91.1, "DD-PBE0": -85.3, "r²SCAN": -85.8, "PBEsol": -61.4}, {"member": "Mn_Ga, S = 2", "HSE06": 27.1, "DD-PBE0": 28.3, "r²SCAN": 32.7, "PBEsol": 34.4}, {"member": "Zn_Ga, S = 1/2", "HSE06": -90.6, "DD-PBE0": -83.4, "r²SCAN": -83.1, "PBEsol": -58.8}], "agreement": {"margin": 1.0, "all methods": {"on_each_member's_sign": {"agree": 8, "disagree": 0}, "on_each_pair's_order": {"agree": 27, "disagree": 0, "too_close_to_tell": 1}}, "DD-PBE0 against HSE06": {"on_each_member's_sign": {"agree": 8, "disagree": 0}, "on_each_pair's_order": {"agree": 27, "disagree": 0, "too_close_to_tell": 1}, "mean_difference": 4.8, "mean_absolute_difference_as_percent_of_the_mean_size": 6.1, "mean_absolute_difference_in_changes_between_members_as_percent_of_their_mean_size": 4.6}, "r²SCAN against HSE06": {"on_each_member's_sign": {"agree": 8, "disagree": 0}, "on_each_pair's_order": {"agree": 27, "disagree": 0, "too_close_to_tell": 1}, "mean_difference": 4.52, "mean_absolute_difference_as_percent_of_the_mean_size": 6.1, "mean_absolute_difference_in_changes_between_members_as_percent_of_their_mean_size": 5.0}, "PBEsol against HSE06": {"on_each_member's_sign": {"agree": 8, "disagree": 0}, "on_each_pair's_order": {"agree": 27, "disagree": 0, "too_close_to_tell": 1}, "mean_difference": 24.3, "mean_absolute_difference_as_percent_of_the_mean_size": 30.9, "mean_absolute_difference_in_changes_between_members_as_percent_of_their_mean_size": 18.6}}}, {"quantity": "the principal hyperfine coupling of ¹⁴N, for the shell and along the axis where it's largest in HSE06, in MHz", "methods_and_checks": ["These are calculated by DFT in VASP, in HSE06, a dielectric-dependent PBE0, r²SCAN and PBEsol, all at HSE06's static structure, with no spin–orbit coupling. Even in the hybrids, a small isotropic part can be off by tens of per cent or more for that reason, as each record's tests on radicals show. Each cell has one k-point. For the same spin density a coupling goes as 1/S. Against measured couplings, HSE06's median error in size was 7% for nuclei other than transition-metal guests' own, which passed our check, and 39% for those, which missed it: d³ and d⁵ ions were too small, and the d⁷ and d⁸ ions of Co, Ni and Cu too large."], "members": [{"member": "Be_Ga, S = 1/2", "HSE06": 84.4, "DD-PBE0": 78.4, "r²SCAN": 93.2, "PBEsol": 51.1}, {"member": "Ca_Ga, S = 1/2", "HSE06": 95.9, "DD-PBE0": 89.6, "r²SCAN": 106.0, "PBEsol": 59.3}, {"member": "Cd_Ga, S = 1/2", "HSE06": 80.1, "DD-PBE0": 73.1, "r²SCAN": 83.1, "PBEsol": 47.4}, {"member": "F_i, S = 1/2", "HSE06": 96.3, "DD-PBE0": 91.9, "r²SCAN": 116.0, "PBEsol": 71.4}, {"member": "Fe_Ga, S = 5/2", "HSE06": 7.75, "DD-PBE0": 7.6, "r²SCAN": 9.3, "PBEsol": 6.9}, {"member": "Mg_Ga, S = 1/2", "HSE06": 81.2, "DD-PBE0": 75.1, "r²SCAN": 87.6, "PBEsol": 47.3}, {"member": "Mn_Ga, S = 2", "HSE06": -5.54, "DD-PBE0": -4.63, "r²SCAN": -3.67, "PBEsol": -2.61}, {"member": "Zn_Ga, S = 1/2", "HSE06": 78.8, "DD-PBE0": 71.9, "r²SCAN": 81.3, "PBEsol": 46.1}], "agreement": {"margin": 1.0, "all methods": {"on_each_member's_sign": {"agree": 8, "disagree": 0}, "on_each_pair's_order": {"agree": 26, "disagree": 0, "too_close_to_tell": 2}}, "DD-PBE0 against HSE06": {"on_each_member's_sign": {"agree": 8, "disagree": 0}, "on_each_pair's_order": {"agree": 27, "disagree": 0, "too_close_to_tell": 1}, "mean_difference": -4.49, "mean_absolute_difference_as_percent_of_the_mean_size": 7.1, "mean_absolute_difference_in_changes_between_members_as_percent_of_their_mean_size": 8.1}, "r²SCAN against HSE06": {"on_each_member's_sign": {"agree": 8, "disagree": 0}, "on_each_pair's_order": {"agree": 27, "disagree": 0, "too_close_to_tell": 1}, "mean_difference": 6.74, "mean_absolute_difference_as_percent_of_the_mean_size": 10.2, "mean_absolute_difference_in_changes_between_members_as_percent_of_their_mean_size": 16.3}, "PBEsol against HSE06": {"on_each_member's_sign": {"agree": 8, "disagree": 0}, "on_each_pair's_order": {"agree": 26, "disagree": 0, "too_close_to_tell": 2}, "mean_difference": -24.0, "mean_absolute_difference_as_percent_of_the_mean_size": 37.3, "mean_absolute_difference_in_changes_between_members_as_percent_of_their_mean_size": 39.9}}}]}